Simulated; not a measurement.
{"material": "R-3 ZnSnF₆(01-12) on Pm-3m TlBr(110)", "family": "junctions of semiconductors and insulators", "design": {"substrate": "TlBr", "film": "ZnSnF6", "fit": 1}, "method": "One abrupt interface between two stoichiometric slabs in vacuum, at 0 K, with the film strained to the substrate. Indices are on the axes of each space group's standard setting. Each crystal was relaxed beforehand in r²SCAN+rVV10 in VASP. The learned potential PET-MAD ranked its faces and endings, and with D3 chose the arrangement, and but for magnetic metals and some other magnets set the film's thinning and inner displacements and each slab's far face, which DFT holds as they are. r²SCAN+rVV10 in our DFT code (PAW, 480 eV, dipole correction) relaxed up to 6 Å on each side of the interface, and the same atoms of each slab alone, for up to three pairs of endings. The values are those of the pair with the highest work of separation less the cost of its two cuts, which is the potential's less what the bare slabs gain in DFT. Band edges are those of the unstrained bulk crystals in HSE06, plus any spin–orbit shift, lined up by the atoms' potentials in each slab's middle, and followed to the interface along any field there. The spin–orbit shifts of TlBr are HSE06's own, on that build. They're how far the whole zone's edges move, against the mean potential, when the coupling is turned on. The spin–orbit shifts of ZnSnF₆ are from r²SCAN in VASP.", "check_against_measurements": {"summary": "The valence offsets were compared with published measurements on 103 pairs, whatever face was measured, and the conduction offsets on 40, many of them derived from measured gaps. They were 0.91 and 0.93 eV off (root mean square). Half of the valence offsets were within 0.38 eV, but 19 missed by over 1 eV, and the worst by 3.9 eV. Sorted afterwards, those with a face that is said to be made neutral by a partly filled plane, or with a warning of a field, did no better than predicting no change, and those with a gap of over 6 eV were about 1.2 eV off. The work and the dipole are unchecked. About a fifth of the library was added after this comparison: most of its magnets, ordered alloys and semimetals, every crystal of over 24 atoms, and those with Pr, Nd or a noble gas.", "properties": {"valence offset": {"bar": "missed, with a mean error in a change of 0.92 eV, against a bar of 0.35 and 1.76 for predicting no change", "least_change_taken_as_resolved": "0.95 eV"}, "conduction offset": {"bar": "missed, with a mean error in a change of 0.70 eV, against a bar of 0.35 and 1.42 for predicting no change", "least_change_taken_as_resolved": "0.95 eV"}}}, "known_limit": "Our DFT code often warns that a k-mesh, which is shifted off Γ, lacks the crystal's symmetry. For 107 bulk crystals with that warning, the HSE06 gaps were within 0.1 eV of VASP's. Its effect on the slabs is untested.", "warnings": ["Nothing tests how far the two crystals would react in time, or whether this interface could be grown. Other faces, endings or oxygen contents can give very different values."], "caution": "Some of these results are doubtful; see the notes after them.", "substrate": {"formula": "TlBr", "space_group": "Pm-3m", "lattice_lengths_A": [3.952, 3.952, 3.952], "face": "(110)", "cells_in_the_ending": 1, "outer_planes_before_relaxing": "TlBr, TlBr at 2.8 Å", "on_the_relaxed_bare_face": "each element's outermost atom lies at a depth of 0.0 Å for Br and 0.1 Å for Tl", "hse06_gap_eV": 1.81, "r2scan_rvv10_gap_without_spin_orbit_coupling_eV": 2.19, "spin_orbit_coupling_included": true, "bare_ionisation_energy_eV": 5.89, "bare_electron_affinity_eV": 4.09}, "film": {"formula": "ZnSnF6", "space_group": "R-3", "lattice_lengths_A": [5.0, 5.0, 13.991], "face": "(01-12)", "cells_in_the_ending": 1, "outer_planes_before_relaxing": "F, F₂ at 1.3 Å, ZnSn at 1.8 Å, F₂ at 2.4 Å (the cut goes through a plane of F₂, and leaves it partly filled, with F)", "on_the_relaxed_bare_face": "each element's outermost atom lies at a depth of 0.0 Å for F, 1.7 Å for Sn and 2.0 Å for Zn", "note": "The lattice lengths are the unstrained crystal's, and the bare levels the strained film's.", "hse06_gap_eV": 6.33, "r2scan_rvv10_gap_without_spin_orbit_coupling_eV": 4.55, "spin_orbit_coupling_included": true, "bare_ionisation_energy_eV": 11.92, "bare_electron_affinity_eV": 5.6}, "fit": "4 cells of ZnSnF₆(01-12) on 5 of TlBr(110), with [01-1-1] along [1-10], in 110.5 Å² and 230 atoms; the film is strained by +1.9% and −1.2% in the plane and +0.3% along its normal", "values": {"valence_offset_eV": -5.12, "conduction_offset_eV": -0.6, "work_of_separation_J_per_m2": 0.37, "shortest_distance_across_A": 2.43, "interface_dipole_eV": 0.91, "alignment": "staggered (type II), with the lower conduction edge in ZnSnF₆ and the higher valence edge in TlBr"}, "standard_errors": {}, "definitions": {"valence_offset_eV": "The film's valence edge less the substrate's.", "conduction_offset_eV": "The film's conduction edge less the substrate's.", "work_of_separation_J_per_m2": "The energy to part the interface into two relaxed slabs, with the film still strained.", "shortest_distance_across_A": "The shortest distance between an atom of the substrate and one of the film.", "interface_dipole_eV": "How far joining raises the film's levels against the substrate's, from where a common vacuum level puts them."}, "search": ["the learned potential PET-MAD, with D3's dispersion, relaxed 32 placings, and has a work of separation of 0.48 J/m² for this one", "TlBr ends, before relaxing and in one cell of its face, in TlBr, TlBr at 2.8 Å", "ZnSnF₆ ends, before relaxing and in one cell of its face, in F, F₂ at 1.3 Å, ZnSn at 1.8 Å, F₂ at 2.4 Å (the cut goes through a plane of F₂, and leaves it partly filled, with F)"], "other_endings": [], "bonding": "shortest distance across 2.43 Å (Zn–Br, the film's atom first); contacts within 1.17 times their covalent radii and 0.7 Å of both atoms' shortest: Zn–Br 0.9 per nm² at 2.43 Å", "structure": {"cell_A": [[0.0, 5.589, 0.0], [-19.761, 0.0, 0.0], [0.0, 0.0, 51.2]], "symbols": "Tl Br Tl Br Tl Br Tl Br Tl Br Tl Br Tl Br Tl Br Tl Br Tl Br Tl Br Tl Br Tl Br Tl Br Tl Br Tl Br Tl Br Tl Br Tl Br Tl Br Tl Br Tl Br Tl Br Tl Br Tl Br Tl Br Tl Br Tl Br Tl Br Tl Br Tl Br Tl Br Tl Br Tl Br Tl Br F F F Zn Sn F F F F F F Zn Sn F F F F F F Zn Sn F F F F F F Zn Sn F F F F F F Zn Sn F F F F F F Zn Sn F F F F F F Zn Sn F F F F F F Zn Sn F F F F F F Zn Sn F F F F F F Zn Sn F F F F F F Zn Sn F F F F F F Zn Sn F F F F F F Zn Sn F F F F F F Zn Sn F F F F F F Zn Sn F F F F F F Zn Sn F F F F F F Zn Sn F F F F F F Zn Sn F F F F F F Zn Sn F F F F F F Zn Sn F F F", "substrate_atoms": 70, "positions_from_the_learned_potential_A": [[-15.83, 5.58, 6.85], [-13.85, 2.8, 6.86], [-15.81, 2.8, 9.6], [-13.84, 0.0, 9.59], [-15.81, 0.0, 12.47], [-13.83, 2.79, 12.47], [-15.81, 2.79, 15.27], [-13.83, 0.0, 15.27], [-15.81, 0.0, 18.06], [-13.83, 2.79, 18.06], [-15.87, 2.86, 20.88], [-13.83, 5.57, 20.98], [-15.97, 0.18, 23.6], [-13.84, 2.59, 25.08], [-11.87, 5.58, 6.85], [-9.9, 2.8, 6.86], [-11.86, 2.8, 9.6], [-9.89, 0.0, 9.59], [-11.86, 0.0, 12.47], [-9.88, 2.79, 12.47], [-11.86, 2.79, 15.27], [-9.88, 0.0, 15.27], [-11.86, 0.0, 18.06], [-9.88, 2.79, 18.06], [-11.69, 2.72, 21.04], [-9.88, 5.55, 20.86], [-12.11, 5.34, 24.16], [-9.92, 2.71, 23.72], [-7.92, 5.58, 6.85], [-5.95, 2.8, 6.86], [-7.91, 2.8, 9.6], [-5.94, 0.0, 9.59], [-7.9, 0.0, 12.47], [-5.93, 2.79, 12.47], [-7.9, 2.79, 15.27], [-5.93, 0.0, 15.27], [-7.9, 0.0, 18.06], [-5.93, 2.79, 18.06], [-7.86, 2.74, 21.11], [-5.92, 5.56, 20.83], [-8.0, 5.47, 24.01], [-5.89, 2.76, 23.65], [-3.97, 5.58, 6.85], [-1.99, 2.8, 6.86], [-3.96, 2.8, 9.6], [-1.99, 0.0, 9.59], [-3.95, 0.0, 12.47], [-1.98, 2.79, 12.47], [-3.95, 2.79, 15.27], [-1.98, 0.0, 15.27], [-3.95, 0.0, 18.06], [-1.98, 2.79, 18.06], [-4.02, 2.77, 20.99], [-1.97, 5.58, 20.71], [-3.94, 5.55, 23.63], [-1.93, 2.81, 23.57], [-0.02, 5.58, 6.85], [-17.8, 2.8, 6.86], [-0.01, 2.8, 9.6], [-17.8, 0.0, 9.59], [0.0, 0.0, 12.47], [-17.79, 2.79, 12.47], [0.0, 2.79, 15.27], [-17.79, 0.0, 15.27], [0.0, 0.0, 18.06], [-17.79, 2.79, 18.06], [-0.09, 2.79, 20.94], [-17.75, 0.02, 20.67], [-0.02, 5.59, 23.41], [-17.73, 2.9, 23.61], [-11.57, 1.96, 44.35], [-9.83, 0.12, 43.1], [-9.23, 2.91, 43.05], [-13.33, 4.56, 42.41], [-10.83, 1.79, 42.61], [-12.35, 0.63, 42.02], [-11.72, 3.5, 42.02], [-10.17, 1.6, 40.73], [-9.18, 4.38, 40.6], [-12.45, 2.47, 39.35], [-11.75, 5.23, 39.35], [-10.85, 1.37, 38.8], [-13.32, 4.16, 38.8], [-9.97, 3.11, 38.27], [-9.25, 0.27, 38.27], [-12.61, 3.94, 36.97], [-11.57, 1.12, 36.94], [-9.99, 4.78, 35.65], [-9.27, 1.95, 35.65], [-13.32, 3.69, 35.11], [-10.85, 0.9, 35.11], [-12.44, 5.44, 34.57], [-11.72, 2.6, 34.57], [-10.14, 0.68, 33.28], [-9.1, 3.45, 33.25], [-12.46, 1.52, 31.95], [-11.74, 4.27, 31.96], [-10.86, 0.42, 31.46], [-13.33, 3.22, 31.41], [-9.94, 2.15, 30.84], [-9.26, 4.89, 30.85], [-12.69, 3.01, 29.53], [-11.58, 0.15, 29.59], [-9.97, 3.82, 28.23], [-9.23, 1.03, 28.33], [-8.37, 2.76, 27.89], [-10.83, 5.57, 27.79], [-12.41, 4.57, 27.14], [-11.67, 1.69, 27.26], [-10.08, 5.44, 25.98], [-16.51, 1.96, 44.35], [-14.77, 0.12, 43.1], [-14.17, 2.91, 43.05], [-18.27, 4.56, 42.41], [-15.77, 1.79, 42.61], [-17.3, 0.63, 42.02], [-16.66, 3.5, 42.02], [-15.11, 1.6, 40.73], [-14.12, 4.38, 40.6], [-17.39, 2.47, 39.35], [-16.69, 5.23, 39.35], [-15.79, 1.37, 38.8], [-18.26, 4.16, 38.8], [-14.91, 3.11, 38.27], [-14.19, 0.27, 38.27], [-17.55, 3.94, 36.97], [-16.51, 1.12, 36.94], [-14.93, 4.78, 35.65], [-14.21, 1.95, 35.65], [-18.26, 3.69, 35.11], [-15.79, 0.9, 35.11], [-17.38, 5.44, 34.57], [-16.66, 2.6, 34.57], [-15.08, 0.68, 33.28], [-14.04, 3.45, 33.25], [-17.4, 1.52, 31.95], [-16.68, 4.27, 31.96], [-15.78, 0.42, 31.44], [-18.26, 3.22, 31.45], [-14.93, 2.16, 30.88], [-14.22, 4.91, 30.86], [-17.48, 3.01, 29.63], [-16.58, 0.21, 29.54], [-14.96, 3.85, 28.23], [-14.28, 1.09, 28.23], [-13.38, 2.78, 27.54], [-15.83, 5.56, 27.74], [-17.43, 4.48, 27.17], [-16.82, 1.61, 27.12], [-15.13, 5.36, 25.95], [-1.69, 1.96, 44.35], [-19.71, 0.12, 43.1], [-19.11, 2.91, 43.05], [-3.45, 4.56, 42.41], [-0.95, 1.79, 42.61], [-2.47, 0.63, 42.02], [-1.84, 3.5, 42.02], [-0.29, 1.6, 40.73], [-19.06, 4.38, 40.6], [-2.57, 2.47, 39.35], [-1.87, 5.23, 39.35], [-0.97, 1.37, 38.8], [-3.44, 4.16, 38.8], [-0.09, 3.11, 38.27], [-19.13, 0.27, 38.27], [-2.73, 3.94, 36.97], [-1.69, 1.12, 36.94], [-0.11, 4.78, 35.65], [-19.15, 1.95, 35.65], [-3.44, 3.69, 35.11], [-0.97, 0.9, 35.11], [-2.56, 5.44, 34.57], [-1.84, 2.6, 34.57], [-0.26, 0.68, 33.28], [-18.98, 3.45, 33.25], [-2.58, 1.52, 31.95], [-1.86, 4.27, 31.96], [-0.96, 0.42, 31.44], [-3.44, 3.21, 31.45], [-0.06, 2.14, 30.85], [-19.17, 4.87, 30.83], [-2.66, 3.01, 29.62], [-1.73, 0.18, 29.52], [-0.13, 3.84, 28.16], [-19.25, 1.13, 28.17], [-18.22, 2.8, 27.84], [-1.03, 5.56, 27.7], [-2.62, 4.46, 27.16], [-2.01, 1.63, 27.11], [-0.34, 5.4, 25.9], [-6.63, 1.96, 44.35], [-4.89, 0.12, 43.1], [-4.29, 2.91, 43.05], [-8.39, 4.56, 42.41], [-5.89, 1.79, 42.61], [-7.41, 0.63, 42.02], [-6.78, 3.5, 42.02], [-5.23, 1.6, 40.73], [-4.24, 4.38, 40.6], [-7.51, 2.47, 39.35], [-6.81, 5.23, 39.35], [-5.91, 1.37, 38.8], [-8.38, 4.16, 38.8], [-5.03, 3.11, 38.27], [-4.31, 0.27, 38.27], [-7.67, 3.94, 36.97], [-6.63, 1.12, 36.94], [-5.05, 4.78, 35.65], [-4.33, 1.95, 35.65], [-8.38, 3.69, 35.11], [-5.91, 0.9, 35.11], [-7.5, 5.44, 34.57], [-6.78, 2.6, 34.57], [-5.2, 0.68, 33.28], [-4.16, 3.45, 33.25], [-7.52, 1.52, 31.95], [-6.8, 4.27, 31.96], [-5.91, 0.42, 31.44], [-8.39, 3.22, 31.45], [-4.99, 2.13, 30.83], [-4.34, 4.87, 30.83], [-7.56, 3.02, 29.64], [-6.64, 0.18, 29.5], [-5.08, 3.84, 28.11], [-4.43, 1.1, 28.12], [-3.42, 2.79, 27.84], [-6.0, 5.55, 27.67], [-7.57, 4.43, 27.14], [-6.98, 1.62, 27.08], [-5.39, 5.42, 25.84]], "relaxed_positions_A": [[-15.83, 5.58, 6.85], [-13.85, 2.8, 6.86], [-15.81, 2.8, 9.6], [-13.84, 0.0, 9.59], [-15.81, 0.0, 12.47], [-13.83, 2.79, 12.47], [-15.81, 2.79, 15.27], [-13.83, 0.0, 15.27], [-15.81, 0.0, 18.06], [-13.83, 2.79, 18.06], [-15.87, 2.84, 20.79], [-13.82, 5.57, 21.06], [-16.01, 0.15, 23.54], [-13.83, 2.58, 24.99], [-11.87, 5.58, 6.85], [-9.9, 2.8, 6.86], [-11.86, 2.8, 9.6], [-9.89, 0.0, 9.59], [-11.86, 0.0, 12.47], [-9.88, 2.79, 12.47], [-11.86, 2.79, 15.27], [-9.88, 0.0, 15.27], [-11.86, 0.0, 18.06], [-9.88, 2.79, 18.06], [-11.68, 2.74, 20.92], [-9.89, 5.54, 20.97], [-11.99, 5.41, 23.93], [-9.96, 2.7, 23.77], [-7.92, 5.58, 6.85], [-5.95, 2.8, 6.86], [-7.91, 2.8, 9.6], [-5.94, 0.0, 9.59], [-7.9, 0.0, 12.47], [-5.93, 2.79, 12.47], [-7.9, 2.79, 15.27], [-5.93, 0.0, 15.27], [-7.9, 0.0, 18.06], [-5.93, 2.79, 18.06], [-7.87, 2.74, 21.06], [-5.96, 5.55, 20.9], [-7.96, 5.5, 23.85], [-5.94, 2.73, 23.69], [-3.97, 5.58, 6.85], [-1.99, 2.8, 6.86], [-3.96, 2.8, 9.6], [-1.99, 0.0, 9.59], [-3.95, 0.0, 12.47], [-1.98, 2.79, 12.47], [-3.95, 2.79, 15.27], [-1.98, 0.0, 15.27], [-3.95, 0.0, 18.06], [-1.98, 2.79, 18.06], [-4.03, 2.78, 20.94], [-2.01, 5.58, 20.75], [-3.92, 5.58, 23.53], [-1.97, 2.8, 23.65], [-0.02, 5.58, 6.85], [-17.8, 2.8, 6.86], [-0.01, 2.8, 9.6], [-17.8, 0.0, 9.59], [0.0, 0.0, 12.47], [-17.79, 2.79, 12.47], [0.0, 2.79, 15.27], [-17.79, 0.0, 15.27], [0.0, 0.0, 18.06], [-17.79, 2.79, 18.06], [-0.09, 2.81, 20.89], [-17.77, 0.01, 20.71], [-0.03, 5.63, 23.34], [-17.76, 2.87, 23.7], [-11.58, 1.96, 44.28], [-9.83, 0.12, 43.04], [-9.23, 2.91, 42.98], [-13.34, 4.56, 42.34], [-10.83, 1.79, 42.55], [-12.36, 0.63, 41.95], [-11.72, 3.5, 41.96], [-10.17, 1.6, 40.67], [-9.18, 4.38, 40.53], [-12.45, 2.47, 39.29], [-11.75, 5.23, 39.28], [-10.85, 1.37, 38.74], [-13.33, 4.16, 38.74], [-9.97, 3.11, 38.2], [-9.25, 0.27, 38.2], [-12.61, 3.94, 36.91], [-11.57, 1.12, 36.88], [-9.99, 4.78, 35.58], [-9.27, 1.95, 35.59], [-13.32, 3.69, 35.05], [-10.86, 0.9, 35.05], [-12.44, 5.44, 34.51], [-11.72, 2.6, 34.51], [-10.14, 0.68, 33.22], [-9.1, 3.45, 33.19], [-12.46, 1.52, 31.89], [-11.74, 4.27, 31.9], [-10.87, 0.42, 31.37], [-13.32, 3.22, 31.33], [-9.96, 2.17, 30.82], [-9.24, 4.91, 30.83], [-12.68, 3.01, 29.49], [-11.56, 0.15, 29.53], [-9.97, 3.86, 28.2], [-9.26, 1.05, 28.29], [-8.4, 2.76, 27.8], [-10.85, 5.59, 27.7], [-12.44, 4.59, 27.14], [-11.68, 1.72, 27.25], [-10.06, 5.46, 25.93], [-16.52, 1.96, 44.28], [-14.77, 0.12, 43.04], [-14.17, 2.91, 42.98], [-18.28, 4.56, 42.34], [-15.77, 1.79, 42.55], [-17.3, 0.63, 41.95], [-16.66, 3.5, 41.96], [-15.11, 1.6, 40.67], [-14.12, 4.38, 40.53], [-17.39, 2.47, 39.29], [-16.69, 5.23, 39.28], [-15.79, 1.37, 38.74], [-18.27, 4.16, 38.74], [-14.91, 3.11, 38.2], [-14.19, 0.27, 38.2], [-17.55, 3.94, 36.91], [-16.51, 1.12, 36.88], [-14.93, 4.78, 35.58], [-14.21, 1.95, 35.59], [-18.26, 3.69, 35.05], [-15.8, 0.9, 35.05], [-17.38, 5.44, 34.51], [-16.66, 2.6, 34.51], [-15.08, 0.68, 33.22], [-14.04, 3.45, 33.19], [-17.4, 1.52, 31.89], [-16.68, 4.27, 31.9], [-15.78, 0.42, 31.35], [-18.25, 3.21, 31.38], [-14.94, 2.18, 30.87], [-14.2, 4.93, 30.84], [-17.5, 3.0, 29.57], [-16.55, 0.2, 29.49], [-14.94, 3.86, 28.21], [-14.28, 1.13, 28.2], [-13.41, 2.78, 27.37], [-15.8, 5.56, 27.68], [-17.41, 4.49, 27.16], [-16.81, 1.6, 27.08], [-15.07, 5.35, 25.92], [-1.69, 1.96, 44.28], [-19.71, 0.12, 43.04], [-19.11, 2.91, 42.98], [-3.46, 4.56, 42.34], [-0.95, 1.79, 42.55], [-2.48, 0.63, 41.95], [-1.84, 3.5, 41.96], [-0.29, 1.6, 40.67], [-19.06, 4.38, 40.53], [-2.57, 2.47, 39.29], [-1.87, 5.23, 39.28], [-0.97, 1.37, 38.74], [-3.45, 4.16, 38.74], [-0.09, 3.11, 38.2], [-19.13, 0.27, 38.2], [-2.73, 3.94, 36.91], [-1.69, 1.12, 36.88], [-0.11, 4.78, 35.58], [-19.15, 1.95, 35.59], [-3.44, 3.69, 35.05], [-0.97, 0.9, 35.05], [-2.56, 5.44, 34.51], [-1.84, 2.6, 34.51], [-0.26, 0.68, 33.22], [-18.98, 3.45, 33.19], [-2.58, 1.52, 31.89], [-1.86, 4.27, 31.9], [-0.96, 0.42, 31.35], [-3.44, 3.22, 31.38], [-0.08, 2.16, 30.83], [-19.15, 4.89, 30.81], [-2.68, 3.0, 29.57], [-1.71, 0.17, 29.46], [-0.11, 3.86, 28.14], [-19.26, 1.16, 28.17], [-18.21, 2.8, 27.74], [-1.0, 5.57, 27.63], [-2.59, 4.48, 27.11], [-2.01, 1.62, 27.08], [-0.23, 5.41, 25.88], [-6.64, 1.96, 44.28], [-4.89, 0.12, 43.04], [-4.29, 2.91, 42.98], [-8.4, 4.56, 42.34], [-5.89, 1.79, 42.55], [-7.42, 0.63, 41.95], [-6.78, 3.5, 41.96], [-5.23, 1.6, 40.67], [-4.24, 4.38, 40.53], [-7.51, 2.47, 39.29], [-6.81, 5.23, 39.28], [-5.91, 1.37, 38.74], [-8.39, 4.16, 38.74], [-5.03, 3.11, 38.2], [-4.31, 0.27, 38.2], [-7.67, 3.94, 36.91], [-6.63, 1.12, 36.88], [-5.05, 4.78, 35.58], [-4.33, 1.95, 35.59], [-8.38, 3.69, 35.05], [-5.92, 0.9, 35.05], [-7.5, 5.44, 34.51], [-6.78, 2.6, 34.51], [-5.2, 0.68, 33.22], [-4.16, 3.45, 33.19], [-7.52, 1.52, 31.89], [-6.8, 4.27, 31.9], [-5.93, 0.42, 31.34], [-8.39, 3.22, 31.38], [-5.01, 2.15, 30.81], [-4.33, 4.89, 30.81], [-7.58, 3.01, 29.58], [-6.62, 0.18, 29.44], [-5.05, 3.88, 28.1], [-4.45, 1.14, 28.08], [-3.42, 2.8, 27.75], [-5.99, 5.57, 27.58], [-7.55, 4.43, 27.11], [-6.99, 1.62, 27.04], [-5.32, 5.42, 25.79]], "largest_force_eV_per_A": 0.042}, "notes_on_the_results": {"warnings": ["ZnSnF₆'s bare levels, and so the dipole, are those of its partly filled plane, and may be far from a real surface's. So may the line-up, where the crystals hardly bond.", "The joined cell has rearranged, moving an atom of Br in TlBr by 1.3 Å, and another search could end elsewhere.", "The comparison with measurements had no search of the whole zone, and took every spin–orbit shift from r²SCAN, so it doesn't test how the edges of TlBr are found here."]}, "run_times": ["structure search with the learned potential PET-MAD and D3 (230 atoms): 847 s on 16 vCPUs (AMD EPYC).", "r²SCAN+rVV10 potentials and edges of a bulk crystal in our DFT code, 2 runs (2 to 8 atoms): 4 to 5 s each on 16 vCPUs (AMD EPYC, Intel Xeon).", "HSE06 band edges of a bulk crystal in our DFT code, 2 runs (2 to 8 atoms): 5 to 13 s each on 16 vCPUs (AMD EPYC).", "r²SCAN+rVV10 relaxation of a slab in our DFT code (230 atoms): 927 s on 60 vCPUs (Intel Xeon).", "r²SCAN+rVV10 single point of a slab in our DFT code (230 atoms): 183 s on 60 vCPUs (Intel Xeon).", "r²SCAN+rVV10 relaxation of a slab in our DFT code, 2 runs (70 to 160 atoms): 66 to 318 s each on 16 vCPUs (Intel Xeon).", "r²SCAN+rVV10 single point of a slab in our DFT code, 2 runs (70 to 160 atoms): 35 to 229 s each on 16 vCPUs (Intel Xeon).", "HSE06 band edges of TlBr, at listed points and over the zone, in our DFT code (2 atoms): 7 s on 16 vCPUs (AMD EPYC).", "HSE06 band edges of TlBr over the zone, without and with spin–orbit coupling, each started from r²SCAN, in our DFT code (2 atoms): 58 s on 16 vCPUs (Intel Xeon).", "HSE06 band edges of ZnSnF₆, at listed points and over the zone, in our DFT code (8 atoms): 13 s on 16 vCPUs (AMD EPYC)."]}